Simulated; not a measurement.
{"series": "Wet etching by OH⁻, with 4 further water molecules: In(OH)₂(H₂O) bound to an element of group V", "what_changes": "the group that leaves", "about": "These values are gathered from the members' own records, and the series may have further members that aren't given here. A pair of members is compared in the methods that have both. The methods disagree on it if two put it in opposite orders, each by more than any stated margin, and it's otherwise too close to tell if one is within that margin. Signs are counted likewise. A percentage is null where the mean size is within the margin. Agreement between methods doesn't show that they're right.", "quantities": [{"quantity": "the free-energy barrier at 25 °C, in kJ/mol, as the largest rise from the separate reactants, their complex or an intermediate", "methods_and_checks": ["Each cluster is a free molecule, whose name gives the bond that breaks after a dash, or as atoms 1 and 2 of its SMILES, and one step's rate isn't a film's etch rate. The functionals' values are def2-TZVPD single points by PySCF 2.15.1, in SMD water unless another continuum is named, on B3LYP-D4's structures, which a learned potential proposed, and with B3LYP-D4's vibrations. Any CCSD(T) is Psi4 1.11's DLPNO, with MP2's correction to the basis limit and ωB97M-V's solvation. The separate reactants are the cluster alone, and the etchant with its waters, each at 1 mol/L but for water, which is pure. Every method's barrier is along the path whose top is the lowest found by ωB97M-V, though it may start from a minimum beside that path, and every method's highest free energy is on that same path, which needn't be the lowest by the other methods. These calculations missed their check against measurements. ωB97M-V's barriers are 13 kJ/mol (17%) off on average for molecules in water, and order 49 of 53 clearly different pairs rightly, but its differences are about as far off as the measured ones are large. Against films' etch rates it's 27 kJ/mol (30%) off for Si, Ge and their compounds, and 44 (54%) too low for metals' oxides. It orders only 24 of 35 clear pairs of films rightly, and wrongly makes nitride faster than silica in dilute HF, and Ge slower than Si in H₂O₂.", "A metal starts with at most four neighbours here, fewer than it has in many solids, and so may react far more easily than its film. Its levels include its uptake of water, which is taken to be fast, so they aren't like for like with a nonmetal's. It can take up only the case's own few waters, which it shares with any second metal, so it may still have too few.", "Water's own path also runs in such a bath, so a barrier above water's doesn't mean that this etchant slows the step."], "members": [{"member": "In(OH)₂(H₂O)–PH₂", "note": "Hydrolysis.", "ωB97M-V": 100.1, "PBE0-D3(BJ)": 108.1, "r²SCAN-D4": 97.8, "LC-ωPBE-D3(BJ)": 102.2, "ωB97M-V in C-PCM": 103.2}, {"member": "In(OH)₂(H₂O)–AsH₂", "note": "Hydrolysis.", "ωB97M-V": 109.1, "PBE0-D3(BJ)": 114.2, "r²SCAN-D4": 102.2, "LC-ωPBE-D3(BJ)": 105.1, "ωB97M-V in C-PCM": 108.6}], "agreement": {"margin": 4.0, "all methods": {"on_each_member's_sign": {"agree": 2, "disagree": 0}, "on_each_pair's_order": {"agree": 0, "disagree": 0, "too_close_to_tell": 1}}, "PBE0-D3(BJ) against ωB97M-V": {"on_each_member's_sign": {"agree": 2, "disagree": 0}, "on_each_pair's_order": {"agree": 1, "disagree": 0}, "mean_difference": 6.55, "mean_absolute_difference_as_percent_of_the_mean_size": 6.3, "mean_absolute_difference_in_changes_between_members_as_percent_of_their_mean_size": 32.2}, "r²SCAN-D4 against ωB97M-V": {"on_each_member's_sign": {"agree": 2, "disagree": 0}, "on_each_pair's_order": {"agree": 1, "disagree": 0}, "mean_difference": -4.6, "mean_absolute_difference_as_percent_of_the_mean_size": 4.4, "mean_absolute_difference_in_changes_between_members_as_percent_of_their_mean_size": 51.1}, "LC-ωPBE-D3(BJ) against ωB97M-V": {"on_each_member's_sign": {"agree": 2, "disagree": 0}, "on_each_pair's_order": {"agree": 0, "disagree": 0, "too_close_to_tell": 1}, "mean_difference": -0.95, "mean_absolute_difference_as_percent_of_the_mean_size": 2.9, "mean_absolute_difference_in_changes_between_members_as_percent_of_their_mean_size": 67.8}, "ωB97M-V in C-PCM against ωB97M-V": {"on_each_member's_sign": {"agree": 2, "disagree": 0}, "on_each_pair's_order": {"agree": 1, "disagree": 0}, "mean_difference": 1.3, "mean_absolute_difference_as_percent_of_the_mean_size": 1.7, "mean_absolute_difference_in_changes_between_members_as_percent_of_their_mean_size": 40.0}}}, {"quantity": "the path's highest free energy above the separate reactants at 25 °C, in kJ/mol", "methods_and_checks": ["Each cluster is a free molecule, whose name gives the bond that breaks after a dash, or as atoms 1 and 2 of its SMILES, and one step's rate isn't a film's etch rate. The functionals' values are def2-TZVPD single points by PySCF 2.15.1, in SMD water unless another continuum is named, on B3LYP-D4's structures, which a learned potential proposed, and with B3LYP-D4's vibrations. Any CCSD(T) is Psi4 1.11's DLPNO, with MP2's correction to the basis limit and ωB97M-V's solvation. The separate reactants are the cluster alone, and the etchant with its waters, each at 1 mol/L but for water, which is pure. Every method's barrier is along the path whose top is the lowest found by ωB97M-V, though it may start from a minimum beside that path, and every method's highest free energy is on that same path, which needn't be the lowest by the other methods. These calculations missed their check against measurements. ωB97M-V's barriers are 13 kJ/mol (17%) off on average for molecules in water, and order 49 of 53 clearly different pairs rightly, but its differences are about as far off as the measured ones are large. Against films' etch rates it's 27 kJ/mol (30%) off for Si, Ge and their compounds, and 44 (54%) too low for metals' oxides. It orders only 24 of 35 clear pairs of films rightly, and wrongly makes nitride faster than silica in dilute HF, and Ge slower than Si in H₂O₂.", "A metal starts with at most four neighbours here, fewer than it has in many solids, and so may react far more easily than its film. Its levels include its uptake of water, which is taken to be fast, so they aren't like for like with a nonmetal's. It can take up only the case's own few waters, which it shares with any second metal, so it may still have too few.", "Water's own path also runs in such a bath, so a barrier above water's doesn't mean that this etchant slows the step."], "members": [{"member": "In(OH)₂(H₂O)–PH₂", "ωB97M-V": 66.8, "PBE0-D3(BJ)": 69.3, "r²SCAN-D4": 56.8, "LC-ωPBE-D3(BJ)": 74.1, "ωB97M-V in C-PCM": 42.0}, {"member": "In(OH)₂(H₂O)–AsH₂", "ωB97M-V": 74.4, "PBE0-D3(BJ)": 74.0, "r²SCAN-D4": 60.8, "LC-ωPBE-D3(BJ)": 73.6, "ωB97M-V in C-PCM": 44.9}], "agreement": {"margin": 4.0, "all methods": {"on_each_member's_sign": {"agree": 2, "disagree": 0}, "on_each_pair's_order": {"agree": 0, "disagree": 0, "too_close_to_tell": 1}}, "PBE0-D3(BJ) against ωB97M-V": {"on_each_member's_sign": {"agree": 2, "disagree": 0}, "on_each_pair's_order": {"agree": 1, "disagree": 0}, "mean_difference": 1.05, "mean_absolute_difference_as_percent_of_the_mean_size": 2.1, "mean_absolute_difference_in_changes_between_members_as_percent_of_their_mean_size": 38.2}, "r²SCAN-D4 against ωB97M-V": {"on_each_member's_sign": {"agree": 2, "disagree": 0}, "on_each_pair's_order": {"agree": 0, "disagree": 0, "too_close_to_tell": 1}, "mean_difference": -11.8, "mean_absolute_difference_as_percent_of_the_mean_size": 16.7, "mean_absolute_difference_in_changes_between_members_as_percent_of_their_mean_size": 47.4}, "LC-ωPBE-D3(BJ) against ωB97M-V": {"on_each_member's_sign": {"agree": 2, "disagree": 0}, "on_each_pair's_order": {"agree": 0, "disagree": 0, "too_close_to_tell": 1}, "mean_difference": 3.25, "mean_absolute_difference_as_percent_of_the_mean_size": 5.7, "mean_absolute_difference_in_changes_between_members_as_percent_of_their_mean_size": 106.6}, "ωB97M-V in C-PCM against ωB97M-V": {"on_each_member's_sign": {"agree": 2, "disagree": 0}, "on_each_pair's_order": {"agree": 0, "disagree": 0, "too_close_to_tell": 1}, "mean_difference": -27.2, "mean_absolute_difference_as_percent_of_the_mean_size": 38.5, "mean_absolute_difference_in_changes_between_members_as_percent_of_their_mean_size": 61.8}}}]}